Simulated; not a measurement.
{"subject": "Segregation of Ta to the Σ5 (310)[001] symmetric tilt boundary of Rh (fcc)", "series": ["Guests at the Σ5 (310)[001] symmetric tilt boundary of Rh (fcc), in which the guest changes", "Ta at the grain boundaries of Rh (fcc), in which the boundary changes", "Ta at the Σ5 (310)[001] symmetric tilt boundary of fcc metals, in which the host changes"], "method": "Plane-wave PAW r²SCAN, at a cutoff of 450 eV, with no spin–orbit coupling, zero-point energy or entropy. The periodic cell has 152 sites and one guest for every 0.91 nm² of the boundary, 9.7 Å from its images. Its size is fixed, and its second boundary, whose atoms are held, is 11.8 Å away. The learned potential PET-MAD proposed forms at the boundary from 21 starts. r²SCAN relaxed 6 of those forms, mostly the likeliest to be lowest. The perfect crystal, in a cell of 108 sites, was searched likewise. The starts had the guest both on sites and in holes, and an atom that it replaces goes to the perfect crystal. A guest beside a vacancy wasn't tried, and a large one may lie lower there. Relaxations ran to 0.015 eV/Å, looser than the program's default, on 4 k-points with a Gaussian smearing of 0.25 eV. Each energy is a single point on 28 k-points, at a smearing of 0.15 eV, with a search for lower electronic states, extrapolated to no smearing. In those the program solves a few k-points and interpolates to the rest, which isn't its default, and the search's trials take a coarser mesh. The other cells' meshes are about as dense. The other methods are such single points on r²SCAN's lowest structures, scaled to their own volume of Rh: PBEsol (360 eV, lengths × 0.9943) and RPBE (360 eV, lengths × 1.0142). Neighbours are an element's atoms up to 1.25 times as far as its nearest. A segregation energy is a form's energy less that of the guest's lowest form in the perfect crystal, so a negative one means that the boundary binds it. Whether the guest would dissolve or precipitate isn't tested.", "known_errors": "In our tests on 14 cases in metals, twice the area moved the lowest segregation energy by 0.04 eV on average (6% of the mean size, and at most 0.20 eV), and the change in the work of separation by 0.05 eV on average (5% of the mean size, and at most 0.39 eV). Harder searches on other potentials found a form over 0.05 eV lower, in the bulk or at the boundary, in none of 40 random cases, and on the faces in 1 of 40.", "lab_check": "This sort missed its lab check, of segregation energies in metals. Differences between guests' enthalpies in one metal were off by 0.43 eV, or 139% of their measured size. The median of three of our higher-energy boundaries stood for a polycrystal. Ours is the lowest site's energy at 0 K, while a measurement is made hot, and averages over many sites.", "clean_boundary": {"method": "r²SCAN", "crystal": "fcc", "sigma": 5, "disorientation_deg": 36.87, "energy_J_m2": 1.458, "excess_volume_A": 0.35, "work_of_separation_J_m2": 4.14, "roomiest_hole_radius_A": 2.08, "roomiest_hole_radius_in_the_bulk_A": 1.9, "repeat_in_coincidence_cells": 1, "found_by": "A search of 3,467 trials on interatomic potentials, ranked by the learned PET-MAD, varied the grains' slide, the boundary's number of atoms and its repeat, at the crystal's composition. r²SCAN relaxed the lowest candidates, and this is the lowest of those that ended soundly, or the simplest that ties with it."}, "in_the_perfect_crystal": [{"form": "in place of Rh", "r²SCAN": {"site_without_the_guest": {"neighbours": "12 Rh at a mean 2.69 Å", "Voronoi_volume_A3": 13.7}, "guest_to_neighbours_A": {"Rh": [2.69, 2.69, 2.69, 2.69, 2.69, 2.69, 2.69, 2.69, 2.69, 2.69, 2.69, 2.69]}, "guest_Voronoi_volume_A3": 13.7, "largest_move_of_the_host_A": 0.03, "guest_Bader_charge_e": 1.62}}], "at_the_boundary": [{"form": "in place of Rh, 3.5 Å from the plane (the tightest site)", "such_places_per_nm2": 8.76, "r²SCAN": {"site_without_the_guest": {"neighbours": "12 Rh at a mean 2.68 Å", "Voronoi_volume_A3": 13.7}, "guest_to_neighbours_A": {"Rh": [2.62, 2.63, 2.67, 2.67, 2.68, 2.7, 2.71, 2.71, 2.72, 2.73, 2.73, 2.75]}, "guest_Voronoi_volume_A3": 13.8, "largest_move_of_the_host_A": 0.07, "guest_Bader_charge_e": 1.64, "segregation_energy_eV": -0.23}}, {"form": "in place of Rh, 2.3 Å from the plane", "such_places_per_nm2": 8.76, "r²SCAN": {"site_without_the_guest": {"neighbours": "11 Rh at a mean 2.67 Å", "Voronoi_volume_A3": 14.2}, "guest_to_neighbours_A": {"Rh": [2.58, 2.58, 2.66, 2.66, 2.69, 2.69, 2.71, 2.75, 2.77, 2.79, 2.79, 3.16]}, "guest_Voronoi_volume_A3": 14.4, "largest_move_of_the_host_A": 0.08, "guest_Bader_charge_e": 1.62, "segregation_energy_eV": -0.1}}, {"form": "in place of Rh, 2.9 Å from the plane", "such_places_per_nm2": 8.76, "r²SCAN": {"site_without_the_guest": {"neighbours": "12 Rh at a mean 2.69 Å", "Voronoi_volume_A3": 13.8}, "guest_to_neighbours_A": {"Rh": [2.63, 2.66, 2.67, 2.67, 2.69, 2.69, 2.71, 2.72, 2.72, 2.72, 2.72, 2.72]}, "guest_Voronoi_volume_A3": 13.8, "largest_move_of_the_host_A": 0.07, "guest_Bader_charge_e": 1.61, "segregation_energy_eV": 0.04}}, {"form": "in place of Rh, 1.0 Å from the plane (the roomiest site)", "such_places_per_nm2": 8.76, "r²SCAN": {"site_without_the_guest": {"neighbours": "11 Rh at a mean 2.78 Å", "Voronoi_volume_A3": 16.0}, "guest_to_neighbours_A": {"Rh": [2.69, 2.69, 2.69, 2.7, 2.74, 2.79, 2.8, 2.83, 2.83, 2.9, 3.15]}, "guest_Voronoi_volume_A3": 16.3, "largest_move_of_the_host_A": 0.06, "guest_Bader_charge_e": 1.61, "segregation_energy_eV": 0.07}}, {"form": "in place of Rh, 1.8 Å from the plane", "such_places_per_nm2": 8.76, "r²SCAN": {"site_without_the_guest": {"neighbours": "10 Rh at a mean 2.64 Å", "Voronoi_volume_A3": 14.3}, "guest_to_neighbours_A": {"Rh": [2.45, 2.61, 2.65, 2.65, 2.66, 2.67, 2.68, 2.7, 2.73, 2.73]}, "guest_Voronoi_volume_A3": 14.5, "largest_move_of_the_host_A": 0.07, "guest_Bader_charge_e": 1.6, "segregation_energy_eV": 0.12}}, {"form": "in place of Rh, 0.6 Å from the plane", "such_places_per_nm2": 8.76, "r²SCAN": {"site_without_the_guest": {"neighbours": "9 Rh at a mean 2.63 Å", "Voronoi_volume_A3": 14.4}, "guest_to_neighbours_A": {"Rh": [2.43, 2.6, 2.6, 2.63, 2.68, 2.68, 2.68, 2.7, 2.7]}, "guest_Voronoi_volume_A3": 14.4, "largest_move_of_the_host_A": 0.08, "guest_Bader_charge_e": 1.54, "segregation_energy_eV": 0.33}}], "lowest_form": {"segregation_energy_eV": {"r²SCAN": -0.23, "PBEsol": -0.22, "RPBE": -0.2}, "agreement": "The methods agree on the sign. In r²SCAN, PBEsol and RPBE the boundary binds the guest. They span 0.03 eV, or 13% of the largest."}, "cohesion": {"method": "The cell is parted at the weakest cut that was found for the clean boundary (others may be as weak) by 13 Å of vacuum, with a dipole correction, and relaxed. The change in the work of separation is the guest's energy on the faces less that in its lowest form at the boundary (Rice and Wang's measure), so a positive one strengthens it and a negative one embrittles it. This is ideal brittle parting, with no plasticity, and it matters only as far as the guest gathers there. r²SCAN relaxed 3 of the potential's forms on the faces.", "lab_check": "This sort passed its lab check, of the sign of a guest's effect on cohesion in metals. Most of those measurements are loose, and the size of the change is unchecked.", "with_the_guest_in_its_lowest_form_on_or_just_under_either_face": {"form": "in place of Rh, 2.2 Å beneath the outermost plane of a face", "r²SCAN": {"site_without_the_guest": {"neighbours": "12 Rh at a mean 2.67 Å", "Voronoi_volume_A3": 13.4}, "guest_to_neighbours_A": {"Rh": [2.54, 2.6, 2.6, 2.66, 2.7, 2.7, 2.71, 2.71, 2.71, 2.74, 2.74, 2.75]}, "guest_Voronoi_volume_A3": 13.6, "largest_move_of_the_host_A": 0.12, "guest_Bader_charge_e": 1.66, "change_in_work_function_eV": -0.05, "segregation_energy_eV": -0.38}, "change_in_work_of_separation_eV_per_guest": {"r²SCAN": -0.15, "PBEsol": -0.15, "RPBE": -0.15}, "at_this_coverage": {"r²SCAN": {"J_m2": -0.03, "percent_of_the_clean_work": -0.6}}, "agreement": "The methods agree on the sign. In r²SCAN, PBEsol and RPBE it lowers the work of separation of the boundary. They span 0.00 eV, or 0% of the largest."}, "with_the_guest_left_where_that_cut_finds_it": "That cut misses the guest, which stays 2.8 Å under a face."}, "structure": {"about": "The lowest form at the boundary, relaxed in r²SCAN, in Å, from the guest outwards. The boundary is normal to z.", "cell": [[7.601, 6.009, 0.0], [-7.601, 6.009, 0.0], [0.0, 0.0, 23.541]], "atoms": "Ta 0.00 0.00 0.00; Rh -1.94 0.61 1.66; Rh 1.94 0.61 1.66; Rh 0.00 2.42 1.13; Rh -1.90 -1.80 0.55; Rh 1.90 -1.80 0.55; Rh 0.00 -1.20 2.42; Rh -1.89 1.81 -0.71; Rh 1.89 1.81 -0.71; Rh 0.00 -2.40 -1.28; Rh -1.90 -0.61 -1.87; Rh 1.90 -0.61 -1.86; Rh 0.00 1.19 -2.48; Rh 0.00 -3.60 1.14; Rh -3.80 0.01 -0.09; Rh 3.80 0.01 -0.09; Rh 0.00 3.60 -1.29; Rh 0.00 -1.21 -3.68; Rh -1.90 -0.09 4.00; Rh 1.90 -0.10 4.00; Rh -1.89 2.94 2.82; Rh 1.89 2.94 2.82; Rh -1.91 -3.10 2.82; Rh 1.91 -3.10 2.82; Rh -3.78 2.40 1.14; Rh 3.78 2.40 1.14; Rh -1.90 4.20 0.55; Rh 1.90 4.20 0.55; Rh -3.78 -2.39 -1.29; Rh 3.78 -2.39 -1.29; Rh -1.90 -4.20 -0.71; Rh 1.90 -4.20 -0.71; Rh -3.80 -1.20 2.42; Rh 3.81 -1.20 2.42; Rh -3.80 1.21 -2.49; Rh 3.80 1.21 -2.49; Rh -1.90 0.59 -4.26; Rh 1.90 0.59 -4.26; Rh -1.90 -3.00 -3.11; Rh 1.90 -3.00 -3.11; Rh -1.90 3.01 -3.11; Rh 1.90 3.01 -3.11; Rh 0.00 1.81 4.39; Rh 0.00 -4.83 -2.50; Rh -3.81 -1.21 -3.71; Rh 3.82 -1.21 -3.71; Rh 0.00 4.88 2.45; Rh 0.00 2.41 -4.92; Rh 0.00 -0.60 5.68; Rh -5.69 0.60 1.62; Rh 5.70 0.60 1.62; Rh 0.00 -6.00 -0.08; Rh 1.90 -2.41 5.17; Rh -1.90 -2.41 5.17; Rh -5.69 -0.61 -1.87; Rh 5.70 -0.61 -1.87; Rh 0.00 4.80 -3.69; Rh 0.00 -4.19 4.39; Rh 3.79 1.82 4.39; Rh -3.79 1.82 4.39; Rh 0.00 -3.62 -4.89; Rh 0.00 -0.01 -6.10; Rh -1.90 -1.80 -5.52; Rh 1.91 -1.80 -5.52; Rh 1.89 3.61 5.17; Rh -1.90 3.61 5.17; Rh -3.80 2.39 -4.89; Rh 3.80 2.39 -4.89; Rh 1.90 1.20 6.26; Rh -1.90 1.20 6.26; Rh -3.80 -0.60 5.67; Rh 3.80 -0.60 5.67; Rh 5.69 -0.08 3.99; Rh -5.69 -0.07 3.99; Rh -1.90 1.80 -6.61; Rh 1.90 1.80 -6.61; Rh -5.70 0.59 -4.27; Rh 5.70 0.59 -4.27; Rh -3.80 0.00 -6.11; Rh -1.90 4.21 -5.52; Rh 3.80 0.00 -6.11; Rh 1.91 4.21 -5.52; Rh 0.00 -3.00 6.88; Rh 0.00 3.02 6.89; Rh 0.00 -2.42 -7.38; Rh -1.90 -1.19 7.51; Rh 0.00 5.42 5.67; Rh 1.90 -1.19 7.51; Rh -1.90 -0.51 -7.79; Rh 1.90 -0.51 -7.79; Rh -1.90 -4.21 -6.61; Rh 1.90 -4.21 -6.61; Rh 0.00 0.61 8.09; Rh 0.00 3.59 -7.38; Rh -3.80 -2.99 6.88; Rh 3.80 -2.99 6.88; Rh 5.70 1.20 6.26; Rh -5.70 1.20 6.26; Rh 0.00 6.00 -6.11; Rh -3.80 -2.42 -7.38; Rh 3.80 -2.42 -7.38; Rh -3.80 0.61 8.09; Rh 3.80 0.61 8.09; Rh 1.90 2.40 8.67; Rh -1.90 2.40 8.67; Rh 0.00 0.59 -9.36; Rh 0.00 -1.80 9.29; Rh -1.90 2.49 -8.96; Rh 1.90 2.49 -8.96; Rh -5.70 -1.19 7.51; Rh 5.70 -1.19 7.51; Rh -1.90 -3.61 8.66; Rh 1.90 -3.61 8.66; Rh -5.70 -0.51 -7.79; Rh 5.70 -0.51 -7.79; Rh 0.00 -5.40 8.09; Rh -1.90 -3.52 -8.96; Rh 1.90 -3.52 -8.96; Rh -1.90 0.01 9.91; Rh 1.90 0.01 9.91; Rh -3.80 0.59 -9.36; Rh 3.80 0.59 -9.36; Rh -3.80 -1.80 9.29; Rh 3.80 -1.80 9.29; Rh 0.00 4.21 9.29; Rh -1.90 -1.20 -10.14; Rh 1.90 -1.20 -10.14; Rh 0.00 1.80 10.49; Rh 0.00 -5.42 -9.36; Rh 0.00 3.00 -10.64; Rh 0.00 -3.01 -10.64; Rh -3.80 1.80 10.48; Rh 3.80 1.80 10.48; Rh 0.00 -4.21 10.48; Rh -5.70 0.01 9.91; Rh 5.70 0.01 9.91; Rh -1.90 1.20 -11.23; Rh 1.90 1.21 -11.23; Rh -1.90 -2.41 11.06; Rh 1.90 -2.42 11.06; Rh -3.80 3.00 -10.64; Rh 3.80 3.00 -10.64; Rh -5.70 -1.20 -10.14; Rh 5.70 -1.20 -10.14; Rh 0.00 -0.61 11.69; Rh -1.90 3.59 11.06; Rh 1.90 3.59 11.06; Rh -3.80 -0.61 11.69; Rh 3.80 -0.61 11.69; Rh -5.70 1.20 -11.23; Rh 5.70 1.20 -11.23; Rh 0.00 5.40 11.69"}, "run_times": ["relaxations with the learned potential PET-MAD, which propose the guest's sites, 3 runs (108 to 152 atoms): 74 to 306 s each on 16 vCPUs (AMD EPYC).", "r²SCAN relaxation, 12 runs (108 to 152 atoms): 100 to 1,290 s each on 8 vCPUs (AMD EPYC, Intel Xeon).", "r²SCAN single point, with a search for lower electronic states, in the DFT code, 2 runs (108 to 152 atoms): 33 to 50 s each on one H200.", "r²SCAN single point, with a search for lower electronic states, in the DFT code, 3 runs (108 to 152 atoms): 37 to 194 s each on one H100.", "PBEsol stresses of the perfect crystal, for its lattice, in the DFT code (1 atoms): 6 s on 16 vCPUs (AMD EPYC).", "PBEsol single point, with a search for lower electronic states, in the DFT code, 2 runs (108 atoms): 144 to 240 s each on 8 vCPUs (AMD EPYC).", "RPBE stresses of the perfect crystal, for its lattice, in the DFT code (1 atoms): 5 s on 16 vCPUs (AMD EPYC).", "RPBE single point, with a search for lower electronic states, in the DFT code, 2 runs (108 atoms): 247 to 378 s each on 8 vCPUs (AMD EPYC).", "r²SCAN single point, with a search for lower electronic states, in the DFT code, 7 runs (152 atoms): 1,048 to 3,318 s each on 16 vCPUs (AMD EPYC, Intel Xeon).", "PBEsol single point, with a search for lower electronic states, in the DFT code, 3 runs (152 atoms): 30 to 32 s each on one H100.", "PBEsol single point, with a search for lower electronic states, in the DFT code (152 atoms): 404 s on 16 vCPUs (AMD EPYC).", "RPBE single point, with a search for lower electronic states, in the DFT code, 3 runs (152 atoms): 26 to 37 s each on one H100.", "RPBE single point, with a search for lower electronic states, in the DFT code (152 atoms): 365 s on 16 vCPUs (AMD EPYC).", "r²SCAN relaxation (152 atoms): 291 s on 16 vCPUs (AMD EPYC).", "r²SCAN relaxation, 4 runs (152 atoms): 17 to 19 s each on one H100.", "PBEsol single point, with a search for lower electronic states, in the DFT code (152 atoms): 39 s on one H200.", "RPBE single point, with a search for lower electronic states, in the DFT code (152 atoms): 33 s on one H200."]}